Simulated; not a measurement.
{"material": "Fm-3m NiSi₂(111) on Pnma ThS₂(001)", "family": "metals on semiconductors and insulators", "design": {"substrate": "ThS2", "film": "NiSi2", "fit": 1}, "method": "One abrupt interface between two stoichiometric slabs in vacuum, at 0 K, with the film strained to the substrate. Indices are on the axes of each space group's standard setting. Each crystal was relaxed beforehand in r²SCAN+rVV10 in VASP. The learned potential PET-MAD ranked its faces and endings, and with D3 chose the arrangement, and but for magnetic metals and some other magnets set the film's thinning and inner displacements and each slab's far face, which DFT holds as they are. r²SCAN+rVV10 in our DFT code (PAW, 480 eV, dipole correction) relaxed up to 6 Å on each side of the interface, and the same atoms of each slab alone, for up to three pairs of endings. The values are those of the pair with the highest work of separation less the cost of its two cuts, which is the potential's less what the bare slabs gain in DFT. Band edges are those of the unstrained bulk crystals in HSE06, plus any spin–orbit shift from r²SCAN in VASP, lined up by the atoms' potentials in each slab's middle, and followed to the interface along any field there.", "check_against_measurements": {"summary": "The barriers were compared with published measurements on 249 pairs, whatever face was measured and with a pair's two barriers related by its measured gap, and were 0.45 eV off for electrons and 0.53 for holes (root mean square), with the largest misses on wide gaps. Their differences between two substrates under one metal beat predicting none, though for electrons only narrowly without the gaps of over 5 eV, but those between two metals on one substrate didn't: they were 0.44 eV off against 0.38, though 70% of those measured at 0.2 eV or more had the right sign. The works were compared with those of 62 pairs, mostly from liquid drops on ceramics or glass and then raised by 28% (the median by which the solid metals' calculated surface energies exceed their liquids' measured surface tensions), and were 0.76 J/m² too high on average, most of all on nitrides, SiC and diamond, and their differences were worse than predicting none (1.04 against 0.54 J/m²). The dipole is unchecked. Where two metals' barriers were calculated to differ by 0.65 eV or more, the measured difference was typically a third of that, so a ranking of metals is the calculation's, and may not hold in real contacts. The 25 electron barriers that were calculated at 0.6 eV or less, with 1.5 eV or more for holes, were 0.5 eV too low on average. About a fifth of the library was added after this comparison: most of its magnets, ordered alloys and semimetals, every crystal of over 24 atoms, and those with Pr, Nd or a noble gas. Eleven electron barriers with those metals, seven of them Cr's, were then 0.77 eV off, or 0.43 without Cr on BN, which was 2.2 eV too low. Three more were stopped unfinished.", "properties": {"electron barrier": {"bar": "missed, with an error in a change of substrate of 0.63 eV, against a bar of 0.40 and 1.31 for predicting no change", "least_change_taken_as_resolved": "0.65 eV"}, "hole barrier": {"bar": "missed, with an error in a change of substrate of 0.80 eV, against a bar of 0.40 and 1.71 for predicting no change", "least_change_taken_as_resolved": "0.8 eV"}}, "failed": {"a barrier's change between two metals on one substrate": "an error of 0.44 eV, against a bar of 0.40 and 0.38 for predicting no change", "work of separation": "an error in a change of 1.04 J/m², against a bar of 0.45 and 0.54 for predicting no change"}}, "known_limit": "Against measurements of liquid metals on crystals with a gap, this method's works of separation did worse than predicting no change. They are those of ideal, clean faces, and can be many times the measured ones, above all on diamond, SiC and nitrides.", "warnings": ["Nothing tests how far the two crystals would react in time, or whether this interface could be grown. Other faces, endings or oxygen contents can give very different values."], "substrate": {"formula": "ThS2", "space_group": "Pnma", "lattice_lengths_A": [7.269, 4.285, 8.624], "face": "(001)", "cells_in_the_ending": 1, "outer_planes_before_relaxing": "S, Th at 0.4 Å, S at 0.8 Å, S at 2.0 Å", "on_the_relaxed_bare_face": "each element's outermost atom lies at a depth of 0.0 Å for S and 0.8 Å for Th", "hse06_gap_eV": 1.65, "r2scan_rvv10_gap_without_spin_orbit_coupling_eV": 1.3, "spin_orbit_coupling_included": true, "bare_ionisation_energy_eV": 5.47, "bare_electron_affinity_eV": 3.82}, "film": {"formula": "NiSi2", "space_group": "Fm-3m", "lattice_lengths_A": [5.375, 5.375, 5.375], "face": "(111)", "cells_in_the_ending": 1, "outer_planes_before_relaxing": "Si, Ni at 0.8 Å, Si at 1.6 Å", "on_the_relaxed_bare_face": "each element's outermost atom lies at a depth of 0.0 Å for Si and 0.8 Å for Ni", "note": "The lattice lengths are the unstrained crystal's, and the bare levels the strained film's.", "bare_work_function_eV": 4.46}, "fit": "8 cells of NiSi₂(111) on 3 of ThS₂(001), with [10-1] along [100], in 93.5 Å² and 204 atoms; the film is strained by −2.4% and −4.4% in the plane and +2.9% along its normal", "values": {"electron_barrier_eV": 0.28, "hole_barrier_eV": 1.37, "work_of_separation_J_per_m2": 1.0, "shortest_distance_across_A": 2.23, "interface_dipole_eV": 0.36}, "standard_errors": {}, "definitions": {"electron_barrier_eV": "The substrate's conduction edge less the Fermi level.", "hole_barrier_eV": "The Fermi level less the substrate's valence edge.", "work_of_separation_J_per_m2": "The energy to part the interface into two relaxed slabs, with the film still strained.", "shortest_distance_across_A": "The shortest distance between an atom of the substrate and one of the film.", "interface_dipole_eV": "How far joining raises the film's levels against the substrate's, from where a common vacuum level puts them."}, "search": ["the learned potential PET-MAD, with D3's dispersion, relaxed 32 placings, and has a work of separation of 1.29 J/m² for this one", "ThS₂ ends, before relaxing and in one cell of its face, in S, Th at 0.4 Å, S at 0.8 Å, S at 2.0 Å", "NiSi₂ ends, before relaxing and in one cell of its face, in Si, Ni at 0.8 Å, Si at 1.6 Å"], "other_endings": [], "bonding": "shortest distance across 2.23 Å (Si–S, the film's atom first); contacts within 1.17 times their covalent radii and 0.7 Å of both atoms' shortest: Si–S 4.3 per nm² at 2.23–2.44 Å, Si–Th 5.4 per nm² at 2.89–3.40 Å, Ni–Th 2.1 per nm² at 3.25–3.63 Å", "structure": {"cell_A": [[0.0, 7.269, 0.0], [-12.856, 0.0, 0.0], [0.0, 0.0, 51.2]], "symbols": "S Th S S Th S S Th S S Th S S Th S S Th S S Th S S Th S S Th S S Th S S Th S S Th S S Th S S Th S S Th S S Th S S Th S S Th S S Th S S Th S S Th S S Th S S Th S S Th S S Th S S Th S S Th S S Th S S Th S S Th S S Th S S Th S S Th S S Th S S Th S S Th S Si Ni Si Si Ni Si Si Ni Si Si Ni Si Si Ni Si Si Ni Si Si Ni Si Si Ni Si Si Ni Si Si Ni Si Si Ni Si Si Ni Si Si Ni Si Si Ni Si Si Ni Si Si Ni Si Si Ni Si Si Ni Si Si Ni Si Si Ni Si Si Ni Si Si Ni Si Si Ni Si Si Ni Si Si Ni Si Si Ni Si Si Ni Si Si Ni Si Si Ni Si Si Ni Si Si Ni Si Si Ni Si", "substrate_atoms": 108, "positions_from_the_learned_potential_A": [[-7.5, 3.37, 6.85], [-5.36, 1.85, 7.69], [-5.36, 6.24, 7.57], [-7.5, 0.92, 9.15], [-7.51, 5.43, 9.25], [-5.36, 3.48, 9.9], [-5.36, 7.06, 11.33], [-7.5, 1.78, 11.78], [-7.5, 4.65, 12.11], [-5.36, 2.62, 13.32], [-5.36, 5.45, 13.74], [-7.5, 0.21, 14.14], [-7.5, 3.84, 15.6], [-5.36, 1.81, 16.0], [-5.36, 6.25, 16.42], [-7.5, 1.02, 17.63], [-7.5, 5.46, 18.05], [-5.36, 3.43, 18.45], [-5.36, 7.06, 19.91], [-7.5, 1.82, 20.32], [-7.5, 4.65, 20.73], [-5.36, 2.62, 21.94], [-5.36, 5.45, 22.36], [-7.5, 0.21, 22.77], [-7.5, 3.84, 24.22], [-5.36, 1.81, 24.63], [-5.36, 6.25, 25.05], [-7.5, 1.02, 26.25], [-7.49, 5.46, 26.64], [-5.33, 3.4, 27.08], [-5.34, 7.18, 28.57], [-7.49, 1.83, 28.95], [-7.32, 4.59, 29.29], [-5.58, 2.68, 31.0], [-5.3, 5.58, 31.05], [-7.56, 7.21, 31.18], [-3.22, 3.37, 6.85], [-1.08, 1.85, 7.69], [-1.07, 6.24, 7.57], [-3.22, 0.92, 9.15], [-3.22, 5.43, 9.25], [-1.07, 3.48, 9.9], [-1.07, 7.06, 11.33], [-3.21, 1.78, 11.78], [-3.21, 4.65, 12.11], [-1.07, 2.62, 13.32], [-1.07, 5.45, 13.74], [-3.21, 0.21, 14.14], [-3.21, 3.84, 15.6], [-1.07, 1.81, 16.0], [-1.07, 6.25, 16.42], [-3.21, 1.02, 17.63], [-3.21, 5.46, 18.05], [-1.07, 3.43, 18.45], [-1.07, 7.06, 19.91], [-3.21, 1.82, 20.32], [-3.21, 4.65, 20.73], [-1.07, 2.62, 21.94], [-1.07, 5.45, 22.36], [-3.21, 0.21, 22.77], [-3.21, 3.84, 24.22], [-1.07, 1.81, 24.63], [-1.07, 6.25, 25.05], [-3.21, 1.02, 26.25], [-3.21, 5.49, 26.65], [-1.12, 3.41, 27.08], [-1.11, 7.04, 28.43], [-3.21, 1.92, 28.86], [-3.36, 4.65, 29.34], [-1.09, 2.59, 30.59], [-1.16, 5.37, 30.83], [-3.13, 0.31, 31.21], [-11.79, 3.37, 6.85], [-9.65, 1.85, 7.69], [-9.65, 6.24, 7.57], [-11.79, 0.92, 9.15], [-11.79, 5.43, 9.25], [-9.64, 3.48, 9.9], [-9.64, 7.06, 11.33], [-11.78, 1.78, 11.78], [-11.78, 4.65, 12.11], [-9.64, 2.62, 13.32], [-9.64, 5.45, 13.74], [-11.78, 0.21, 14.14], [-11.78, 3.84, 15.6], [-9.64, 1.81, 16.0], [-9.64, 6.25, 16.42], [-11.78, 1.02, 17.63], [-11.78, 5.46, 18.05], [-9.64, 3.43, 18.45], [-9.64, 7.06, 19.91], [-11.78, 1.82, 20.32], [-11.78, 4.65, 20.73], [-9.64, 2.62, 21.94], [-9.64, 5.45, 22.36], [-11.78, 0.21, 22.77], [-11.78, 3.84, 24.22], [-9.64, 1.81, 24.63], [-9.64, 6.25, 25.05], [-11.78, 1.02, 26.25], [-11.8, 5.46, 26.64], [-9.61, 3.43, 27.2], [-9.67, 7.11, 28.43], [-11.87, 1.79, 28.94], [-11.85, 4.53, 29.27], [-9.62, 2.45, 30.92], [-9.6, 5.29, 30.55], [-11.86, 7.15, 31.19], [-5.33, 5.29, 44.35], [-7.46, 5.29, 43.54], [-6.37, 7.1, 42.76], [-7.46, 5.28, 41.24], [-6.38, 7.1, 40.38], [-5.29, 5.28, 39.56], [-6.36, 7.08, 38.06], [-5.28, 5.24, 37.26], [-7.38, 5.26, 36.37], [-5.25, 5.14, 34.89], [-7.32, 5.19, 34.05], [-6.54, 7.2, 33.24], [-2.12, 3.47, 44.35], [-4.24, 3.47, 43.54], [-3.16, 5.29, 42.76], [-4.25, 3.46, 41.24], [-3.16, 5.28, 40.38], [-2.08, 3.46, 39.56], [-3.16, 5.28, 38.05], [-2.07, 3.48, 37.22], [-4.18, 3.42, 36.37], [-2.02, 3.5, 34.83], [-4.13, 3.33, 34.07], [-3.14, 5.22, 33.26], [-5.33, 1.65, 44.35], [-7.46, 1.65, 43.54], [-6.37, 3.47, 42.76], [-7.46, 1.65, 41.24], [-6.38, 3.46, 40.38], [-5.29, 1.65, 39.56], [-6.38, 3.45, 38.06], [-5.29, 1.63, 37.25], [-7.43, 1.67, 36.43], [-5.32, 1.62, 34.86], [-7.48, 1.72, 34.18], [-6.26, 3.29, 33.1], [-2.12, 7.1, 44.35], [-4.24, 7.1, 43.54], [-3.16, 1.65, 42.76], [-4.25, 7.1, 41.24], [-3.16, 1.65, 40.38], [-2.08, 7.1, 39.56], [-3.16, 1.65, 38.05], [-2.1, 7.1, 37.23], [-4.25, 7.07, 36.38], [-2.18, 7.11, 34.85], [-4.36, 7.01, 34.12], [-3.09, 1.47, 33.17], [-11.76, 5.29, 44.35], [-1.03, 5.29, 43.54], [-12.8, 7.1, 42.76], [-1.03, 5.28, 41.24], [-12.81, 7.1, 40.38], [-11.72, 5.28, 39.56], [-12.82, 7.11, 38.05], [-11.73, 5.31, 37.24], [-1.0, 5.31, 36.36], [-11.72, 5.38, 34.86], [-0.98, 5.39, 34.04], [-12.66, 7.2, 33.25], [-8.54, 3.47, 44.35], [-10.67, 3.47, 43.54], [-9.58, 5.29, 42.76], [-10.68, 3.46, 41.24], [-9.59, 5.28, 40.38], [-8.5, 3.46, 39.56], [-9.6, 5.29, 38.06], [-8.52, 3.48, 37.26], [-10.66, 3.48, 36.43], [-8.57, 3.5, 34.9], [-10.71, 3.52, 34.16], [-9.53, 5.32, 33.44], [-11.76, 1.65, 44.35], [-1.03, 1.65, 43.54], [-12.8, 3.47, 42.76], [-1.03, 1.65, 41.24], [-12.81, 3.46, 40.38], [-11.72, 1.65, 39.56], [-12.81, 3.48, 38.05], [-11.73, 1.66, 37.27], [-1.0, 1.64, 36.39], [-11.73, 1.7, 34.88], [-0.99, 1.63, 34.12], [-12.79, 3.49, 33.19], [-8.54, 7.1, 44.35], [-10.67, 7.1, 43.54], [-9.58, 1.65, 42.76], [-10.68, 7.1, 41.24], [-9.59, 1.65, 40.38], [-8.5, 7.1, 39.56], [-9.59, 1.65, 38.05], [-8.48, 7.08, 37.24], [-10.62, 7.14, 36.43], [-8.43, 7.07, 34.89], [-10.54, 7.21, 34.18], [-9.55, 1.81, 33.16]], "relaxed_positions_A": [[-7.5, 3.37, 6.85], [-5.36, 1.85, 7.69], [-5.36, 6.24, 7.57], [-7.5, 0.92, 9.15], [-7.51, 5.43, 9.25], [-5.36, 3.48, 9.9], [-5.36, 7.06, 11.33], [-7.5, 1.78, 11.78], [-7.5, 4.65, 12.11], [-5.36, 2.62, 13.32], [-5.36, 5.45, 13.74], [-7.5, 0.21, 14.14], [-7.5, 3.84, 15.6], [-5.36, 1.81, 16.0], [-5.36, 6.25, 16.42], [-7.5, 1.02, 17.63], [-7.5, 5.46, 18.05], [-5.36, 3.43, 18.45], [-5.36, 7.06, 19.91], [-7.5, 1.82, 20.32], [-7.5, 4.65, 20.73], [-5.36, 2.62, 21.94], [-5.36, 5.45, 22.36], [-7.5, 0.21, 22.77], [-7.5, 3.84, 24.22], [-5.36, 1.81, 24.63], [-5.36, 6.25, 25.05], [-7.5, 1.02, 26.25], [-7.48, 5.44, 26.65], [-5.34, 3.41, 27.05], [-5.34, 7.03, 28.53], [-7.41, 1.78, 29.0], [-7.39, 4.55, 29.33], [-5.35, 2.54, 30.69], [-5.25, 5.39, 31.04], [-7.44, 7.16, 31.28], [-3.22, 3.37, 6.85], [-1.08, 1.85, 7.69], [-1.07, 6.24, 7.57], [-3.22, 0.92, 9.15], [-3.22, 5.43, 9.25], [-1.07, 3.48, 9.9], [-1.07, 7.06, 11.33], [-3.21, 1.78, 11.78], [-3.21, 4.65, 12.11], [-1.07, 2.62, 13.32], [-1.07, 5.45, 13.74], [-3.21, 0.21, 14.14], [-3.21, 3.84, 15.6], [-1.07, 1.81, 16.0], [-1.07, 6.25, 16.42], [-3.21, 1.02, 17.63], [-3.21, 5.46, 18.05], [-1.07, 3.43, 18.45], [-1.07, 7.06, 19.91], [-3.21, 1.82, 20.32], [-3.21, 4.65, 20.73], [-1.07, 2.62, 21.94], [-1.07, 5.45, 22.36], [-3.21, 0.21, 22.77], [-3.21, 3.84, 24.22], [-1.07, 1.81, 24.63], [-1.07, 6.25, 25.05], [-3.21, 1.02, 26.25], [-3.22, 5.47, 26.64], [-1.08, 3.42, 27.06], [-1.06, 7.03, 28.45], [-3.23, 1.88, 28.95], [-3.27, 4.65, 29.3], [-1.07, 2.59, 30.62], [-1.13, 5.38, 30.83], [-3.09, 0.25, 31.27], [-11.79, 3.37, 6.85], [-9.65, 1.85, 7.69], [-9.65, 6.24, 7.57], [-11.79, 0.92, 9.15], [-11.79, 5.43, 9.25], [-9.64, 3.48, 9.9], [-9.64, 7.06, 11.33], [-11.78, 1.78, 11.78], [-11.78, 4.65, 12.11], [-9.64, 2.62, 13.32], [-9.64, 5.45, 13.74], [-11.78, 0.21, 14.14], [-11.78, 3.84, 15.6], [-9.64, 1.81, 16.0], [-9.64, 6.25, 16.42], [-11.78, 1.02, 17.63], [-11.78, 5.46, 18.05], [-9.64, 3.43, 18.45], [-9.64, 7.06, 19.91], [-11.78, 1.82, 20.32], [-11.78, 4.65, 20.73], [-9.64, 2.62, 21.94], [-9.64, 5.45, 22.36], [-11.78, 0.21, 22.77], [-11.78, 3.84, 24.22], [-9.64, 1.81, 24.63], [-9.64, 6.25, 25.05], [-11.78, 1.02, 26.25], [-11.79, 5.44, 26.64], [-9.63, 3.42, 27.12], [-9.64, 7.08, 28.51], [-11.84, 1.78, 28.99], [-11.79, 4.53, 29.3], [-9.57, 2.43, 30.95], [-9.6, 5.31, 30.69], [-11.89, 7.17, 31.28], [-5.41, 5.29, 44.47], [-7.54, 5.29, 43.66], [-6.45, 7.11, 42.87], [-7.54, 5.28, 41.36], [-6.46, 7.1, 40.5], [-5.37, 5.28, 39.68], [-6.41, 7.08, 38.16], [-5.33, 5.23, 37.37], [-7.45, 5.27, 36.52], [-5.3, 5.15, 35.01], [-7.41, 5.27, 34.25], [-6.52, 7.18, 33.35], [-2.2, 3.47, 44.47], [-4.32, 3.47, 43.66], [-3.24, 5.29, 42.87], [-4.33, 3.47, 41.36], [-3.24, 5.28, 40.5], [-2.16, 3.47, 39.68], [-3.22, 5.27, 38.17], [-2.11, 3.48, 37.32], [-4.23, 3.41, 36.46], [-2.08, 3.49, 34.9], [-4.2, 3.34, 34.14], [-3.14, 5.18, 33.28], [-5.41, 1.65, 44.47], [-7.54, 1.65, 43.66], [-6.45, 3.47, 42.87], [-7.54, 1.65, 41.36], [-6.46, 3.47, 40.5], [-5.37, 1.65, 39.68], [-6.44, 3.44, 38.17], [-5.34, 1.63, 37.36], [-7.47, 1.67, 36.52], [-5.33, 1.6, 34.94], [-7.48, 1.71, 34.27], [-6.37, 3.43, 33.39], [-2.2, 7.11, 44.47], [-4.32, 7.11, 43.66], [-3.24, 1.65, 42.87], [-4.33, 7.1, 41.36], [-3.24, 1.65, 40.5], [-2.16, 7.1, 39.68], [-3.21, 1.65, 38.15], [-2.17, 7.09, 37.32], [-4.3, 7.06, 36.46], [-2.19, 7.08, 34.91], [-4.36, 6.98, 34.19], [-3.15, 1.45, 33.24], [-11.84, 5.29, 44.47], [-1.11, 5.29, 43.66], [-12.88, 7.11, 42.87], [-1.11, 5.28, 41.36], [-12.89, 7.1, 40.5], [-11.8, 5.28, 39.68], [-12.89, 7.11, 38.15], [-11.78, 5.32, 37.33], [-1.04, 5.3, 36.42], [-11.76, 5.36, 34.95], [-1.0, 5.34, 34.08], [-12.7, 7.19, 33.36], [-8.62, 3.47, 44.47], [-10.75, 3.47, 43.66], [-9.66, 5.29, 42.87], [-10.76, 3.47, 41.36], [-9.67, 5.28, 40.5], [-8.58, 3.47, 39.68], [-9.66, 5.3, 38.16], [-8.58, 3.48, 37.36], [-10.71, 3.48, 36.52], [-8.57, 3.49, 35.0], [-10.72, 3.5, 34.25], [-9.57, 5.34, 33.58], [-11.84, 1.65, 44.47], [-1.11, 1.65, 43.66], [-12.88, 3.47, 42.87], [-1.11, 1.65, 41.36], [-12.89, 3.47, 40.5], [-11.8, 1.65, 39.68], [-12.86, 3.49, 38.16], [-11.79, 1.66, 37.39], [-1.06, 1.63, 36.48], [-11.77, 1.69, 35.0], [-1.04, 1.62, 34.22], [-12.8, 3.44, 33.36], [-8.62, 7.11, 44.47], [-10.75, 7.11, 43.66], [-9.66, 1.65, 42.87], [-10.76, 7.1, 41.36], [-9.67, 1.65, 40.5], [-8.58, 7.1, 39.68], [-9.65, 1.65, 38.16], [-8.53, 7.1, 37.37], [-10.67, 7.15, 36.53], [-8.5, 7.12, 35.01], [-10.61, 7.21, 34.29], [-9.57, 1.76, 33.29]], "largest_force_eV_per_A": 0.06}, "run_times": ["structure search with the learned potential PET-MAD and D3 (204 atoms): 361 s on 16 vCPUs (AMD EPYC).", "r²SCAN+rVV10 potentials and edges of a bulk crystal in our DFT code (12 atoms): 7 s on 16 vCPUs (AMD EPYC).", "HSE06 band edges of a bulk crystal in our DFT code (12 atoms): 9 s on 16 vCPUs (AMD EPYC).", "r²SCAN+rVV10 relaxation of a slab in our DFT code, 3 runs (96 to 204 atoms): 76 to 670 s each on 16 vCPUs (AMD EPYC).", "r²SCAN+rVV10 single point of a slab in our DFT code (204 atoms): 424 s on 60 vCPUs (Intel Xeon).", "r²SCAN+rVV10 single point of a slab in our DFT code, 2 runs (96 to 108 atoms): 69 to 305 s each on 16 vCPUs (AMD EPYC, Intel Xeon)."]}